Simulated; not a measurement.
{"title": "Y dissolved in Ti₂AlN", "series": ["Guests in Ti₂AlN, on the Al site", "Guests in Ti₂AlN, on the Ti site", "Y in conducting nitrides, on a metal's site"], "method": "Plane-wave PAW DFT in our DFT code, in a neutral periodic cell of the ideal crystal, of fixed size, at 0 K, with no zero-point energy or spin–orbit coupling. The learned potential PET-OMat-S 1.0 proposed starting structures, and gives none of the values. r²SCAN relaxed them with quicker settings: a 2×2×2 k-mesh, a smearing of 0.2 eV, coarser grids, larger cores for a host's late metals, and plane waves that fade out around 390 eV. r²SCAN's energies are single points at those structures, on a 6×6×5 mesh (interpolated from a coarser one) with that cutoff at 510 eV and a search for lower electronic and magnetic states, and are extrapolated from a smearing of 0.1 eV to none. PBEsol, RPBE and optB86b-vdW gave single points on the coarse mesh, with spin only where r²SCAN has moments and with those structures stretched to each one's own lattice, and take r²SCAN's correction for the mesh.", "definitions": "A solution energy is that of putting one guest atom in the crystal, and is positive where that costs energy. The guest comes from hexagonal close-packed Y. A removed host atom joins its own pure element (hexagonal close-packed Ti; face-centred cubic Al; N₂ gas), so energies for different sites aren't for one equilibrium. A relaxation volume is by how much the defect would swell the crystal at a fixed shape (which the bulk modulus also assumes), from the cell's pressure. The strain energy is roughly what that swelling would take off the solution energy, and hasn't been taken off.", "known_errors": "These solution energies haven't been checked against measurements. In tests, a final mesh 1.6 times as dense moved 9 solution energies by 0.03 eV on average (0.9% of their size, and 0.06 eV at most). Cells of twice the size moved 15 solution energies by 0.05 eV on average (1.4% of their size, and 0.19 eV at most). VASP in our DFT code's place moved 9 solution energies by 0.01 eV on average (0.3% of their size, and 0.03 eV at most).", "host": {"name": "Ti₂AlN", "structure": "layered MAX phase", "space_group": "P6_3/mmc (194)", "r²SCAN lattice constants, Å": [2.977, 2.977, 13.621], "r²SCAN bulk modulus, GPa": 167, "supercell": "128 sites, at least 11.91 Å from their images", "formation energy, eV per atom": {"r²SCAN": -1.3, "PBEsol": -1.29, "RPBE": -1.07, "optB86b-vdW": -1.28}, "r²SCAN mean Bader charges, e": {"Ti": 1.36, "Al": -0.84, "N": -1.88}}, "sites": {"on the Ti site": {"solution energy, eV": {"against pure Ti": {"r²SCAN": 1.74, "PBEsol": 1.69, "RPBE": 1.56, "optB86b-vdW": 1.57}}, "agreement": "r²SCAN, PBEsol, RPBE and optB86b-vdW put it from 1.56 to 1.74 eV, a spread of 10% of r²SCAN's value.", "in r²SCAN": {"guest's nearest atoms' distances, Å": {"N": [2.29, 2.3, 2.3], "Al": [2.87, 2.87, 2.87]}, "guest's Bader charge, e": 1.48, "guest's Bader volume, Å³": 13.4, "guest's moment, μB": 0.0, "relaxation volume, Å³": 12.7, "those distances in the perfect crystal, Å": {"N": [2.08, 2.08, 2.08]}, "guest's distance from the site, Å": 0.25, "largest move of a host atom, Å": 0.29, "strain energy of the fixed cell, eV": 0.05, "atoms around the guest (x y z from it, Å)": "N 0.00 1.78 1.45; N 1.54 -0.89 1.45; N -1.55 -0.89 1.45; Al 1.72 1.00 -2.07; Al 0.00 -1.99 -2.07; Al -1.73 0.99 -2.07; Ti -3.02 0.00 0.28; Ti -1.51 2.62 0.28; Ti 1.51 2.62 0.28; Ti -1.51 -2.62 0.28; Ti 3.02 0.00 0.28; Ti 1.51 -2.62 0.28; Ti 1.48 0.86 2.57; Ti 0.00 -1.72 2.57; Ti -1.49 0.86 2.57"}}, "on the Al site": {"solution energy, eV": {"against pure Al": {"r²SCAN": 2.2, "PBEsol": 2.03, "RPBE": 2.1, "optB86b-vdW": 2.03}}, "agreement": "r²SCAN, PBEsol, RPBE and optB86b-vdW put it from 2.03 to 2.20 eV, a spread of 8% of r²SCAN's value.", "in r²SCAN": {"guest's nearest atoms' distances, Å": {"Ti": [2.89, 2.89, 2.89, 2.89, 2.9, 2.9], "Al": [3.04, 3.04, 3.05, 3.05, 3.05, 3.06]}, "guest's Bader charge, e": 0.71, "guest's Bader volume, Å³": 17.6, "guest's moment, μB": 0.0, "relaxation volume, Å³": 10.7, "those distances in the perfect crystal, Å": {"Ti": [2.82, 2.82, 2.82, 2.82, 2.82, 2.82], "Al": [2.98, 2.98, 2.98, 2.98, 2.98, 2.98]}, "guest's distance from the site, Å": 0.01, "largest move of a host atom, Å": 0.09, "strain energy of the fixed cell, eV": 0.04, "atoms around the guest (x y z from it, Å)": "Ti -0.01 1.74 -2.31; Ti -0.01 1.75 2.31; Ti 1.51 -0.88 2.31; Ti 1.51 -0.88 -2.31; Ti -1.52 -0.88 2.30; Ti -1.52 -0.88 -2.31; Al 1.48 2.66 0.00; Al 3.04 -0.05 0.00; Al -1.49 2.66 0.00; Al 1.56 -2.62 0.00; Al -3.05 -0.05 0.00; Al -1.57 -2.62 0.00"}}}, "run_times": ["r²SCAN relaxation of the perfect supercell, in our DFT code (128 atoms): 70 s on 16 vCPUs (AMD EPYC).", "r²SCAN single points at the full cutoff, on the fine mesh with a search for lower electronic states, and on the coarse mesh, in our DFT code (128 atoms): 373 s on 32 vCPUs (AMD EPYC).", "single points in PBEsol, RPBE, optB86b-vdW, in our DFT code (128 atoms): 147 s on 8 vCPUs (AMD EPYC).", "relaxations of a reference crystal or molecule in each functional, in our DFT code, 10 runs (1 to 8 atoms): 6 to 39 s each on 8 vCPUs (AMD EPYC, Intel Xeon).", "a search for single sites' forms with the learned potential PET-OMat-S 1.0, which only proposes structures, 2 runs (128 atoms): 70 to 77 s each on 4 vCPUs (AMD EPYC).", "r²SCAN relaxations of one site, in our DFT code, 2 runs (128 atoms): 103 to 147 s each on 8 vCPUs (AMD EPYC 9755).", "r²SCAN single points at the full cutoff, on the fine mesh with a search for lower electronic states, and on the coarse mesh, in our DFT code, 2 runs (128 atoms): 35 to 41 s each on one H100.", "single points in PBEsol, RPBE, optB86b-vdW, in our DFT code, 2 runs (128 atoms): 11 s each on one H100."]}